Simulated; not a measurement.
{"reaction": "MoOCl3 + SiH3N(CH3)2 → MoO(N(CH3)2)Cl2 + SiH3Cl", "what": "Exchange of ligands in the gas: Cl on Mo changes places with N(CH3)2 on the Si of SiH3N(CH3)2.", "about": "One reaction of two uncharged molecules in the gas. The first is a precursor for atomic layer or chemical vapour deposition, a fragment of one or the product of its earlier exchanges, and the other a co-reactant, etchant, by-product or radical that it may meet. Such reactions run where doses overlap, and are only analogues of those on a surface. The reaction was listed by rule, so the same pair may react faster in another way, and its molecules may never have been made. Each is taken as a monomer, though some, such as BH3 and many of Al's, dimerise. Formulas show which atoms are joined, and no multiple bonds.", "method": {"program": "PySCF 2.15.1, in Gaussian basis sets with density fitting. Elements beyond Kr have scalar-relativistic core potentials, and lighter ones no relativity.", "search": "The learned potential OrbMol-v2 searched each molecule's shapes, conformers and spins. It sought the path from random guesses with the bonds half made, and by drawing the free molecules together, and followed each saddle down on both sides. Isomers of one complex are taken to interconvert freely.", "structures": "The lowest few forms of each molecule and the lowest path's saddles were relaxed in ωB97X-D3(BJ), in def2-TZVP with def2-SVP on C and H. So were that path's intermediates, and the reactants' complex and the deepest one where the potential binds them by over 34 kJ/mol, in one whole spin. That functional also gave the harmonic vibrations (by finite differences), the dipoles, the Mayer bond orders and the Hirshfeld charges, whose free atoms are spherical, spin-restricted Hartree–Fock ones.", "energies": "Single points on those structures in def2-TZVPD, with no counterpoise correction. ωB97M-V is the main method, and each molecule has the spin that is lowest in it. Open shells are unrestricted, and so is a singlet saddle, pair's complex or molecule with a partly filled d shell, where ωB97X-D3(BJ) finds that lower. Those states were tested for stability only in that functional, from which the others start. The d⁰ molecules of Cr, Ru and Os were tested too, unless a doubt says otherwise, but are taken as open shells only where all four functionals prefer that by 8 kJ/mol or more, since exact exchange favours it. Other singlet molecules are restricted and untested. r²SCAN has no exact exchange, and usually puts barriers too low. Spin–orbit coupling is left out, but for the levels of free O, OH and halogen atoms, which are from separate first-order PBE0 runs in our DFT code.", "CCSD(T)": "On restricted Hartree–Fock orbitals with a frozen core, in def2-TZVPP, plus MP2's change on going to def2-QZVPP. It isn't extrapolated to a complete basis. Transition metals' outer s and p shells, and the d shells of Ga to Br and In to I, are correlated in these valence bases with no counterpoise correction, which overbinds their saddles and complexes (by up to 26 kJ/mol, or 39%, in a few tests in MP2).", "thermal_terms": "Ideal gases at 1 bar, of rigid rotors with unscaled harmonic vibrations, each in one conformer. The entropy of modes under about 100 cm⁻¹ is damped by Grimme's formula. All the methods share these terms.", "rates": "Transition-state theory from the free reactants over each saddle, with Eckart's tunnelling. That is in series with their meeting, as hard spheres 5 Å across, and with the products' parting, by detailed balance with such a meeting (or for a single product, with its falling apart at kT/h). They're forward rates, in the limit of high pressure, with any complex in a steady state. An error of 10 kJ/mol changes one eightfold at 300 °C. The shared entropies' error can be tenfold too, and isn't in the spread."}, "known_errors": ["Against measurements on small molecules, ωB97M-V missed three of our five marks. Its reaction enthalpies are off by 7 kJ/mol on average (8%) in 27 cases with no transition metal, which passed, and by 20 (24%) in 14 with one, which missed. Its 16 rates of abstraction are off threefold on average, which passed. Its 12 other rates are off twentyfold, and their changes between like cases by 106%, which missed. The worst are its only two of transition metals: Ti(NMe2)4 with NH3 is ten million times too slow, for no known reason, and Fe(CO)4 with H2, which changes spin, 20,000 times too fast. Its 20 activation energies are off by 7 kJ/mol (42%), which missed. In that order CCSD(T), which lacks that Ti case, is off by 6%, 16%, elevenfold, eightfold and 21%. Four more cases have no calculated rate. Nearly all the rates are of silanes and germanes, and none is of Mo, W, Ru, Rh or Ir, nor of an exchange between centres, a silylation, an addition to an oxo or a transfer of O.", "In 47 random cases with a rate, most of them small, a separate search from other random starts gave one over ten times higher in 1 (2%), by 300,000 times, and over ten times lower in 2.", "DFT refines only the potential's lowest saddle for a stage, unless that fails. "], "molecules": {"MoOCl3": {"spin": "doublet", "reacting_bonds": ["Mo–Cl 2.24 Å, order 1.09"], "charges_e": ["Mo +0.76"], "dipole_D": 0.93, "symmetry_number": 1}, "SiH3N(CH3)2": {"spin": "singlet", "reacting_bonds": ["Si–N 1.72 Å, order 1.11"], "charges_e": ["Si +0.34"], "dipole_D": 1.06, "symmetry_number": 1}, "MoO(N(CH3)2)Cl2": {"spin": "doublet", "reacting_bonds": ["Mo–N 1.88 Å, order 1.13"], "charges_e": ["Mo +0.73"], "dipole_D": 5.74, "symmetry_number": 1}, "SiH3Cl": {"spin": "singlet", "reacting_bonds": ["Si–Cl 2.05 Å, order 1.13"], "charges_e": ["Si +0.34"], "dipole_D": 1.34, "symmetry_number": 3}}, "reaction_enthalpy_at_298_K_kJ_mol": {"ωB97M-V": -45.1, "PW6B95-D3(BJ)": -43.9, "PBE0-D3(BJ)": -46.8, "r²SCAN-D4": -45.3, "CCSD(T)": -50.2, "range": "6.3 kJ/mol, 14% of their mean size", "signs": "agree"}, "of_which_zero_point_kJ_mol": 0.8, "reaction_entropy_at_298_K_J_mol_K": -24.0, "ωB97M-V_reaction_free_energy_at_1_bar_kJ_mol": {"100 °C": -36.1, "200 °C": -33.7, "300 °C": -31.3, "400 °C": -28.8}, "paths": [{"whole_spin": "doublet", "tries": 128, "path": "The lowest found. A lower one may exist.", "stages": [{"saddle_between": "the reactants' complex and the products' complex, by descents in DFT", "imaginary_mode_cm-1": "46i", "enthalpy_over_the_free_reactants_at_298_K_kJ_mol": {"ωB97M-V": -31.1, "PW6B95-D3(BJ)": -28.7, "PBE0-D3(BJ)": -31.5, "r²SCAN-D4": -27.3, "range": "4.2 kJ/mol, 14% of their mean size", "signs": "agree"}, "of_which_zero_point_kJ_mol": 5.1, "entropy_at_298_K_J_mol_K": -202.4, "parting": ["Mo–Cl 2.71 Å, order 0.35", "Si–N 2.90 Å, order 0.05"], "forming": ["Mo–N 1.95 Å, order 0.93", "Si–Cl 2.09 Å, order 0.96"], "charge_on_the_first_reactants_atoms_e": -0.12, "spin_on_them": 0.88, "structure_Å": "Mo 0.00 0.00 0.00; Cl 1.93 0.20 1.90; Cl 1.81 -0.61 -1.29; Cl -1.53 -0.59 -1.60; O -0.33 1.60 0.18; C -0.69 -2.62 0.90; H -1.51 -2.93 0.24; H 0.26 -2.78 0.36; H -0.67 -3.26 1.80; N -0.82 -1.22 1.29; C -2.12 -0.91 1.88; H -2.28 -1.51 2.79; H -2.19 0.15 2.14; H -2.93 -1.15 1.17; Si 0.92 -0.64 3.53; H 1.86 -0.36 4.65; H 0.78 -2.09 3.35; H -0.34 0.09 3.75"}], "lowest_complexes_found": [{"what": "the reactants' complex", "enthalpy_over_the_free_reactants_at_298_K_kJ_mol": {"ωB97M-V": -119.0, "PW6B95-D3(BJ)": -111.8, "PBE0-D3(BJ)": -112.5, "r²SCAN-D4": -105.1, "range": "13.9 kJ/mol, 12% of their mean size", "signs": "agree"}, "entropy_at_298_K_J_mol_K": -212.5, "parting": ["Mo–Cl 2.31 Å, order 0.93", "Si–N 1.81 Å, order 0.80"], "forming": ["Mo–N 2.26 Å, order 0.42", "Si–Cl 3.06 Å, order 0.08"], "charge_on_the_first_reactants_atoms_e": -0.19, "spin_on_them": 0.98}]}], "rates": {"°C": [100, 200, 300, 400], "log10_rate_constant_cm3_per_molecule_and_s": {"ωB97M-V": [-12.6, -13.4, -13.8, -14.1], "PW6B95-D3(BJ)": [-13.0, -13.6, -14.0, -14.3], "PBE0-D3(BJ)": [-12.6, -13.3, -13.8, -14.0], "r²SCAN-D4": [-13.2, -13.8, -14.1, -14.4], "range": [0.6, 0.5, 0.3, 0.4]}, "ωB97M-V_log10_chance_per_collision": [-3.1, -3.9, -4.4, -4.7], "ωB97M-V_limited_at_300_°C_by": "a saddle", "ωB97M-V_tunnelling_factor_at_the_highest_saddle": [1.0, 1.0, 1.0, 1.0]}, "doubts": ["Some of these results are doubtful; see the notes after them."], "notes_on_the_results": {"doubts": ["Its highest saddle lies below the free reactants in electronic energy, where transition-state theory overstates the rate. No barrier was sought on the way into the complex before it."]}, "run_times": ["search over shapes, conformers and spins, with the learned potential OrbMol-v2, 4 runs (5 to 13 atoms): 12 to 48 s each on 4 vCPUs (AMD EPYC).", "ωB97X-D3(BJ) relaxations and vibrations, and single points in four functionals, in PySCF (5 atoms): 859 s on 16 vCPUs (AMD EPYC).", "ωB97X-D3(BJ) relaxations and vibrations, and single points in four functionals, in PySCF, 2 runs (5 to 13 atoms): 37 to 245 s each on 4 vCPUs (AMD EPYC).", "ωB97X-D3(BJ) relaxations and vibrations, and single points in four functionals, in PySCF (13 atoms): 1,696 s on 8 vCPUs (AMD EPYC).", "search for a reaction's path, with the learned potential OrbMol-v2, 2 runs (18 atoms): 483 to 576 s each on 16 vCPUs (AMD EPYC).", "ωB97X-D3(BJ) saddle search and vibrations, and single points in four functionals, in PySCF (18 atoms): 6,946 s on 16 vCPUs (AMD EPYC).", "ωB97X-D3(BJ) relaxation of a complex, its vibrations, and single points in four functionals, in PySCF (18 atoms): 2,430 s on 16 vCPUs (AMD EPYC).", "CCSD(T) in a triple-zeta basis, and MP2 in that and a quadruple-zeta one, in PySCF (5 atoms): 1,049 s on 16 vCPUs (AMD EPYC).", "CCSD(T) in a triple-zeta basis, and MP2 in that and a quadruple-zeta one, in PySCF (13 atoms): 349 s on 8 vCPUs (AMD EPYC).", "CCSD(T) in a triple-zeta basis, and MP2 in that and a quadruple-zeta one, in PySCF (13 atoms): 6,594 s on 32 vCPUs (AMD EPYC).", "CCSD(T) in a triple-zeta basis, and MP2 in that and a quadruple-zeta one, in PySCF (5 atoms): 24 s on 4 vCPUs (AMD EPYC)."]}